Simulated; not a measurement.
{"material": "I4₁/a BaWO₄(101) on R3m InSe(0001)", "family": "junctions of semiconductors and insulators", "design": {"substrate": "InSe R3m", "film": "BaWO4", "fit": 1}, "method": "One abrupt interface between two stoichiometric slabs in vacuum, at 0 K, with the film strained to the substrate. Each crystal was relaxed beforehand in r²SCAN+rVV10 in VASP. The learned potential PET-MAD ranked its faces and endings, and with D3 chose the arrangement, and but for a ferromagnet set the film's thinning and inner displacements and each slab's far face, which DFT holds as they are. r²SCAN+rVV10 in our DFT code (PAW, 480 eV, dipole correction) relaxed up to 6 Å on each side of the interface, and the same atoms of each slab alone, for up to three pairs of endings. The values are those of the pair with the highest work of separation less what its two cuts cost in the potential. Band edges are those of the unstrained bulk crystals in HSE06, plus any spin–orbit shift from r²SCAN in VASP, lined up by the atoms' potentials in each slab's middle, and followed to the interface along any field there.", "check_against_measurements": {"summary": "The valence offsets were compared with published measurements on 103 pairs, whatever face was measured, and the conduction offsets on 40, many of them derived from measured gaps. They were 0.91 and 0.93 eV off (root mean square). Half of the valence offsets were within 0.38 eV, but 19 missed by over 1 eV, and the worst by 3.9 eV. Sorted afterwards, those with a face that is said to be made neutral by a partly filled plane, or with a warning of a field, did no better than predicting no change, and those with a gap of over 6 eV were about 1.2 eV off. The work and the dipole are unchecked. About a fifth of the library was added after this comparison: most of its magnets, ordered alloys and semimetals, every crystal of over 24 atoms, and those with Pr, Nd or a noble gas.", "properties": {"valence offset": {"bar": "missed, with a mean error in a change of 0.92 eV, against a bar of 0.35 and 1.76 for predicting no change", "least_change_taken_as_resolved": "0.95 eV"}, "conduction offset": {"bar": "missed, with a mean error in a change of 0.70 eV, against a bar of 0.35 and 1.42 for predicting no change", "least_change_taken_as_resolved": "0.95 eV"}}}, "known_limit": "Our DFT code often warns that a k-mesh, which is shifted off Γ, lacks the crystal's symmetry. For 107 bulk crystals with that warning, the HSE06 gaps were within 0.1 eV of VASP's. Its effect on the slabs is untested.", "warnings": ["Nothing tests whether the two crystals would react, or whether this interface could be grown. Other faces, endings or oxygen contents can give very different values."], "substrate": {"formula": "InSe", "space_group": "R3m", "lattice_lengths_A": [4.022, 4.022, 25.297], "face": "(0001)", "cells_in_the_ending": 1, "outer_planes_before_relaxing": "Se, In at 1.3 Å", "hse06_gap_eV": 1.12, "spin_orbit_coupling_included": true, "bare_ionisation_energy_eV": 5.68, "bare_electron_affinity_eV": 4.55}, "film": {"formula": "BaWO4", "space_group": "I4_1/a", "lattice_lengths_A": [5.609, 5.609, 12.56], "face": "(101)", "cells_in_the_ending": 1, "outer_planes_before_relaxing": "BaO, O at 0.5 Å, O at 1.0 Å, WO at 1.4 Å", "hse06_gap_eV": 6.22, "spin_orbit_coupling_included": true, "bare_ionisation_energy_eV": 6.48, "bare_electron_affinity_eV": 0.26}, "fit": "3 cells of BaWO₄(101) on 8 of InSe(0001), with [13-1] along [41-50], in 112.1 Å² and 240 atoms; the film is strained by +1.3% and −4.4% in the plane and +2.3% along its normal", "values": {"valence_offset_eV": -1.08, "conduction_offset_eV": 4.02, "work_of_separation_J_per_m2": 0.23, "shortest_distance_across_A": 3.1, "interface_dipole_eV": -0.28, "alignment": "straddling (type I), with the lower conduction edge in InSe and the higher valence edge in InSe"}, "standard_errors": {}, "definitions": {"valence_offset_eV": "The film's valence edge less the substrate's.", "conduction_offset_eV": "The film's conduction edge less the substrate's.", "work_of_separation_J_per_m2": "The energy to part the interface into two relaxed slabs, with the film still strained.", "shortest_distance_across_A": "The shortest distance between an atom of the substrate and one of the film.", "interface_dipole_eV": "How far joining raises the film's levels against the substrate's, from where a common vacuum level puts them."}, "search": ["the learned potential PET-MAD, with D3's dispersion, relaxed 32 placings, and has a work of separation of 0.29 J/m² for this one", "InSe ends, before relaxing and in one cell of its face, in Se, In at 1.3 Å", "BaWO₄ ends, before relaxing and in one cell of its face, in BaO, O at 0.5 Å, O at 1.0 Å, WO at 1.4 Å"], "other_endings": [], "bonding": "shortest distance across 3.10 Å (O–Se, the film's atom first); contacts within 1.17 times their covalent radii and 0.7 Å of both atoms' shortest: Ba–Se 3.6 per nm² at 3.55–3.70 Å", "structure": {"cell_A": [[-2.011, 10.449, 0.0], [-10.055, -3.483, 0.0], [0.0, 0.0, 60.48]], "symbols": "Se In In Se Se In In Se Se In In Se Se In In Se Se In In Se Se In In Se Se In In Se Se In In Se Se In In Se Se In In Se Se In In Se Se In In Se Se In In Se Se In In Se Se In In Se Se In In Se Se In In Se Se In In Se Se In In Se Se In In Se Se In In Se Se In In Se Se In In Se Se In In Se Ba O O O W O O W O O O Ba Ba O O O W O O W O O O Ba Ba O O O W O O W O O O Ba Ba O O O W O O W O O O Ba Ba O O O W O O W O O O Ba Ba O O O W O O W O O O Ba Ba O O O W O O W O O O Ba Ba O O O W O O W O O O Ba Ba O O O W O O W O O O Ba Ba O O O W O O W O O O Ba Ba O O O W O O W O O O Ba Ba O O O W O O W O O O Ba", "substrate_atoms": 96, "positions_from_the_learned_potential_A": [[-6.03, 3.49, 7.88], [-8.04, 2.33, 9.15], [-8.04, 2.32, 11.95], [-4.02, 0.0, 13.22], [-8.04, 2.32, 16.32], [-6.03, 1.16, 17.59], [-6.03, 1.16, 20.38], [-8.04, 2.32, 21.65], [-6.03, 1.16, 24.76], [-8.05, -0.0, 26.01], [-10.04, 3.5, 28.87], [-6.04, 1.15, 30.06], [-8.04, 6.97, 7.88], [-10.05, 5.81, 9.15], [-10.06, 5.81, 11.95], [-6.03, 3.48, 13.22], [-10.06, 5.81, 16.32], [-8.04, 4.64, 17.59], [-8.04, 4.64, 20.38], [-10.06, 5.81, 21.65], [-8.04, 4.64, 24.76], [-10.05, 3.49, 26.04], [-12.03, 6.94, 28.79], [-8.01, 4.65, 30.14], [-2.01, 3.49, 7.88], [-4.02, 2.33, 9.15], [-4.02, 2.32, 11.95], [-0.0, 0.0, 13.22], [-4.02, 2.32, 16.32], [-2.01, 1.16, 17.59], [-2.01, 1.16, 20.38], [-4.02, 2.32, 21.65], [-2.01, 1.16, 24.76], [-4.03, -0.0, 26.01], [-6.05, 3.49, 28.8], [-2.01, 1.12, 30.05], [-4.02, 6.97, 7.88], [-6.03, 5.81, 9.15], [-6.03, 5.81, 11.95], [-2.01, 3.48, 13.22], [-6.03, 5.81, 16.32], [-4.02, 4.64, 17.59], [-4.02, 4.64, 20.38], [-6.03, 5.81, 21.65], [-4.02, 4.64, 24.76], [-6.04, 3.49, 26.01], [-8.06, 6.95, 28.83], [-4.02, 4.64, 30.07], [-4.02, 0.01, 7.88], [-6.03, -1.15, 9.15], [-6.03, -1.16, 11.95], [-4.02, 6.97, 13.22], [-6.03, -1.16, 16.32], [-6.03, 8.13, 17.59], [-6.03, 8.13, 20.38], [-6.03, -1.16, 21.65], [-6.03, 8.13, 24.76], [-8.05, 6.97, 26.03], [-8.05, -0.03, 28.79], [-6.01, 8.09, 30.06], [-8.04, 0.01, 7.88], [-10.05, -1.15, 9.15], [-10.06, -1.16, 11.95], [-8.04, 6.97, 13.22], [-10.06, -1.16, 16.32], [-8.04, -2.32, 17.59], [-8.04, -2.32, 20.38], [-10.06, -1.16, 21.65], [-8.04, -2.32, 24.76], [-12.06, 6.96, 26.01], [-1.98, 3.48, 28.83], [-8.06, -2.33, 30.13], [-10.05, 3.49, 7.88], [-2.01, 5.81, 9.15], [-2.01, 5.81, 11.95], [-8.04, 0.0, 13.22], [-2.01, 5.81, 16.32], [-10.06, 1.16, 17.59], [-10.06, 1.16, 20.38], [-2.01, 5.81, 21.65], [-10.06, 1.16, 24.76], [-2.01, 3.49, 26.02], [-3.98, 6.97, 28.78], [-10.03, 1.16, 30.11], [-10.05, -3.48, 7.88], [-4.02, 9.29, 9.15], [-4.02, 9.29, 11.95], [-10.06, 3.48, 13.22], [-4.02, 9.29, 16.32], [-2.01, 8.13, 17.59], [-2.01, 8.13, 20.38], [-4.02, 9.29, 21.65], [-2.01, 8.13, 24.76], [-4.02, 6.97, 26.0], [-4.03, -0.04, 28.8], [-2.02, 8.13, 30.14], [-0.98, 3.09, 52.49], [-7.29, 1.83, 52.6], [-3.42, 3.87, 52.22], [-3.74, 0.96, 51.63], [-4.42, 5.13, 51.47], [-8.76, -0.15, 51.19], [-1.52, 1.98, 50.21], [-3.21, 1.44, 50.01], [-6.44, 1.0, 49.89], [-4.13, 2.75, 49.23], [-10.67, 1.18, 48.93], [-9.38, -1.17, 48.73], [-2.86, 4.39, 47.39], [-1.59, 2.04, 47.15], [-5.47, 5.08, 46.88], [-5.9, 2.26, 46.41], [-1.64, 0.61, 46.08], [-10.71, 1.31, 45.84], [-3.57, 3.14, 45.03], [-5.26, 2.67, 44.79], [-1.0, 1.02, 44.46], [-6.13, 4.01, 43.99], [-5.31, 1.25, 43.72], [-1.36, 3.53, 43.48], [-4.87, 5.55, 42.15], [-3.59, 3.19, 41.91], [-2.78, 0.43, 41.64], [-0.54, 2.26, 41.17], [-3.65, 1.77, 40.84], [-5.34, 1.31, 40.6], [-5.57, 4.3, 39.79], [-9.95, -0.82, 39.55], [-3.01, 2.18, 39.22], [-10.82, 0.52, 38.75], [-7.32, 2.41, 38.48], [-3.37, 4.69, 38.24], [-2.2, 0.96, 36.89], [-5.61, 4.4, 36.69], [-4.77, 1.68, 36.39], [-2.48, 3.44, 35.77], [-5.68, 3.0, 35.6], [-10.07, -2.18, 35.4], [-10.21, 1.09, 34.45], [-1.83, 3.98, 34.18], [-5.15, 3.51, 33.99], [-2.82, 5.26, 33.47], [-1.68, 2.63, 33.04], [-7.93, 1.33, 33.11], [-8.35, 4.25, 52.49], [-4.61, 6.48, 52.6], [-10.8, 5.03, 52.22], [-11.11, 2.12, 51.63], [-11.8, 6.29, 51.47], [-6.08, 4.5, 51.19], [-8.89, 3.15, 50.21], [-10.58, 2.6, 50.01], [-3.76, 5.65, 49.89], [-1.45, 7.4, 49.23], [-7.99, 5.83, 48.93], [-6.7, 3.47, 48.73], [-10.24, 5.56, 47.39], [-8.96, 3.2, 47.15], [-2.79, 9.72, 46.88], [-3.22, 6.9, 46.41], [-9.02, 1.78, 46.08], [-8.03, 5.96, 45.84], [-10.94, 4.3, 45.03], [-2.58, 7.31, 44.79], [-8.37, 2.18, 44.46], [-3.45, 8.65, 43.99], [-2.63, 5.89, 43.72], [-8.73, 4.69, 43.48], [-2.19, 10.2, 42.15], [-10.97, 4.36, 41.91], [-10.16, 1.59, 41.64], [-7.91, 3.42, 41.17], [-11.02, 2.93, 40.84], [-2.66, 5.95, 40.6], [-2.89, 8.94, 39.79], [-7.27, 3.83, 39.55], [-10.38, 3.34, 39.22], [-8.14, 5.17, 38.75], [-4.64, 7.05, 38.48], [-10.74, 5.85, 38.24], [-9.57, 2.13, 36.88], [-2.93, 9.05, 36.72], [-2.1, 6.32, 36.42], [-9.88, 4.62, 35.77], [-3.01, 7.64, 35.63], [-7.38, 2.47, 35.4], [-7.55, 5.7, 34.41], [-9.23, 5.1, 34.16], [-2.47, 8.13, 34.02], [-10.2, 6.37, 33.4], [-9.11, 3.71, 33.07], [-5.28, 6.04, 33.09], [-5.67, 8.89, 52.49], [-9.97, -2.81, 52.6], [-6.1, -0.78, 52.22], [-8.43, 6.77, 51.63], [-7.1, 0.48, 51.47], [-3.4, 9.14, 51.19], [-6.21, 7.79, 50.21], [-7.9, 7.24, 50.01], [-11.13, 6.81, 49.89], [-6.81, -1.89, 49.23], [-3.3, 0.02, 48.93], [-4.02, 8.11, 48.73], [-5.54, -0.25, 47.39], [-6.28, 7.84, 47.15], [-8.15, 0.43, 46.88], [-8.59, -2.38, 46.41], [-6.33, 6.42, 46.08], [-3.33, 0.15, 45.84], [-6.25, -1.51, 45.03], [-7.94, -1.98, 44.79], [-5.69, 6.83, 44.46], [-8.81, -0.64, 43.99], [-10.0, 7.05, 43.72], [-4.04, -1.11, 43.48], [-7.55, 0.91, 42.15], [-6.28, -1.45, 41.91], [-7.48, 6.23, 41.64], [-5.23, 8.06, 41.17], [-8.34, 7.58, 40.84], [-10.03, 7.11, 40.6], [-8.26, -0.35, 39.79], [-4.58, 8.47, 39.55], [-7.7, 7.98, 39.22], [-3.44, -0.64, 38.75], [-10.0, -2.24, 38.48], [-6.05, 0.05, 38.24], [-6.9, 6.76, 36.87], [-8.3, -0.23, 36.72], [-9.47, 7.49, 36.43], [-5.13, -1.18, 35.9], [-8.38, -1.65, 35.64], [-4.7, 7.11, 35.41], [-2.82, -0.08, 34.48], [-4.51, -0.66, 34.29], [-7.8, -1.17, 34.04], [-5.49, 0.62, 33.57], [-6.45, 8.42, 33.17], [-0.59, 0.19, 33.1]], "relaxed_positions_A": [[-6.03, 3.49, 7.88], [-8.04, 2.33, 9.15], [-8.04, 2.32, 11.95], [-4.02, 0.0, 13.22], [-8.04, 2.32, 16.32], [-6.03, 1.16, 17.59], [-6.03, 1.16, 20.38], [-8.04, 2.32, 21.65], [-6.03, 1.16, 24.76], [-8.05, -0.0, 26.02], [-10.03, 3.5, 28.87], [-6.03, 1.16, 30.05], [-8.04, 6.97, 7.88], [-10.05, 5.81, 9.15], [-10.06, 5.81, 11.95], [-6.03, 3.48, 13.22], [-10.06, 5.81, 16.32], [-8.04, 4.64, 17.59], [-8.04, 4.64, 20.38], [-10.06, 5.81, 21.65], [-8.04, 4.64, 24.76], [-10.05, 3.49, 26.05], [-12.04, 6.94, 28.79], [-8.01, 4.65, 30.12], [-2.01, 3.49, 7.88], [-4.02, 2.33, 9.15], [-4.02, 2.32, 11.95], [0.0, 0.0, 13.22], [-4.02, 2.32, 16.32], [-2.01, 1.16, 17.59], [-2.01, 1.16, 20.38], [-4.02, 2.32, 21.65], [-2.01, 1.16, 24.76], [-4.03, -0.0, 26.01], [-6.04, 3.49, 28.79], [-2.01, 1.13, 30.04], [-4.02, 6.97, 7.88], [-6.03, 5.81, 9.15], [-6.03, 5.81, 11.95], [-2.01, 3.48, 13.22], [-6.03, 5.81, 16.32], [-4.02, 4.64, 17.59], [-4.02, 4.64, 20.38], [-6.03, 5.81, 21.65], [-4.02, 4.64, 24.76], [-6.03, 3.48, 26.01], [-8.05, 6.95, 28.82], [-4.02, 4.64, 30.06], [-4.02, 0.01, 7.88], [-6.03, -1.15, 9.15], [-6.03, -1.16, 11.95], [-4.02, 6.97, 13.22], [-6.03, -1.16, 16.32], [-6.03, 8.13, 17.59], [-6.03, 8.13, 20.38], [-6.03, -1.16, 21.65], [-6.03, 8.13, 24.76], [-8.05, 6.97, 26.03], [-8.05, -0.02, 28.8], [-6.01, 8.1, 30.06], [-8.04, 0.01, 7.88], [-10.05, -1.15, 9.15], [-10.06, -1.16, 11.95], [-8.04, 6.97, 13.22], [-10.06, -1.16, 16.32], [-8.04, -2.32, 17.59], [-8.04, -2.32, 20.38], [-10.06, -1.16, 21.65], [-8.04, -2.32, 24.76], [-12.06, 6.96, 26.01], [-1.99, 3.48, 28.84], [-8.05, -2.33, 30.11], [-10.05, 3.49, 7.88], [-2.01, 5.81, 9.15], [-2.01, 5.81, 11.95], [-8.04, 0.0, 13.22], [-2.01, 5.81, 16.32], [-10.06, 1.16, 17.59], [-10.06, 1.16, 20.38], [-2.01, 5.81, 21.65], [-10.06, 1.16, 24.76], [-2.01, 3.48, 26.03], [-3.99, 6.97, 28.79], [-10.03, 1.15, 30.11], [-10.05, -3.48, 7.88], [-4.02, 9.29, 9.15], [-4.02, 9.29, 11.95], [-10.06, 3.48, 13.22], [-4.02, 9.29, 16.32], [-2.01, 8.13, 17.59], [-2.01, 8.13, 20.38], [-4.02, 9.29, 21.65], [-2.01, 8.13, 24.76], [-4.02, 6.97, 26.01], [-4.02, -0.03, 28.8], [-2.01, 8.13, 30.12], [-0.99, 3.1, 52.44], [-7.3, 1.85, 52.55], [-3.44, 3.88, 52.16], [-3.75, 0.98, 51.57], [-4.44, 5.14, 51.42], [-8.78, -0.13, 51.14], [-1.53, 2.0, 50.16], [-3.22, 1.45, 49.96], [-6.45, 1.02, 49.83], [-4.15, 2.77, 49.18], [-10.69, 1.2, 48.88], [-9.4, -1.16, 48.67], [-2.88, 4.41, 47.34], [-1.6, 2.05, 47.1], [-5.48, 5.09, 46.82], [-5.92, 2.28, 46.36], [-1.65, 0.63, 46.02], [-10.72, 1.33, 45.79], [-3.58, 3.15, 44.98], [-5.27, 2.68, 44.74], [-1.01, 1.04, 44.41], [-6.14, 4.02, 43.94], [-5.32, 1.26, 43.66], [-1.37, 3.55, 43.43], [-4.88, 5.57, 42.1], [-3.61, 3.21, 41.86], [-2.8, 0.44, 41.58], [-0.55, 2.27, 41.12], [-3.66, 1.79, 40.78], [-5.35, 1.32, 40.55], [-5.59, 4.31, 39.74], [-9.96, -0.8, 39.5], [-3.02, 2.19, 39.17], [-10.83, 0.54, 38.7], [-7.33, 2.42, 38.42], [-3.38, 4.71, 38.19], [-2.23, 0.99, 36.87], [-5.59, 4.45, 36.61], [-4.79, 1.69, 36.33], [-2.52, 3.43, 35.68], [-5.7, 3.02, 35.55], [-10.09, -2.14, 35.39], [-10.23, 1.11, 34.43], [-1.82, 3.97, 34.12], [-5.19, 3.49, 33.92], [-2.81, 5.24, 33.37], [-1.63, 2.63, 32.97], [-7.95, 1.34, 33.15], [-8.37, 4.26, 52.44], [-4.62, 6.49, 52.55], [-10.81, 5.04, 52.16], [-11.12, 2.14, 51.57], [-11.81, 6.3, 51.42], [-6.1, 4.51, 51.14], [-8.91, 3.16, 50.16], [-10.6, 2.61, 49.96], [-3.77, 5.66, 49.83], [-1.46, 7.41, 49.18], [-8.01, 5.84, 48.88], [-6.72, 3.49, 48.67], [-10.25, 5.57, 47.34], [-8.97, 3.21, 47.1], [-2.8, 9.74, 46.82], [-3.24, 6.92, 46.36], [-9.03, 1.79, 46.02], [-8.04, 5.97, 45.79], [-10.96, 4.31, 44.98], [-2.59, 7.33, 44.74], [-8.39, 2.2, 44.41], [-3.46, 8.67, 43.94], [-2.64, 5.91, 43.66], [-8.75, 4.71, 43.43], [-2.2, 10.21, 42.1], [-10.98, 4.37, 41.86], [-10.17, 1.6, 41.58], [-7.92, 3.43, 41.12], [-11.03, 2.95, 40.78], [-2.67, 5.97, 40.55], [-2.91, 8.96, 39.74], [-7.28, 3.84, 39.5], [-10.39, 3.36, 39.17], [-8.15, 5.18, 38.7], [-4.65, 7.07, 38.42], [-10.75, 5.87, 38.19], [-9.6, 2.16, 36.87], [-2.92, 9.09, 36.64], [-2.13, 6.33, 36.35], [-9.91, 4.61, 35.73], [-3.03, 7.67, 35.58], [-7.41, 2.52, 35.39], [-7.55, 5.69, 34.42], [-9.22, 5.09, 34.14], [-2.49, 8.12, 33.96], [-10.17, 6.36, 33.36], [-9.09, 3.72, 33.02], [-5.29, 6.01, 33.15], [-5.68, 8.91, 52.44], [-9.98, -2.79, 52.55], [-6.12, -0.76, 52.16], [-8.44, 6.78, 51.57], [-7.12, 0.5, 51.42], [-3.41, 9.16, 51.14], [-6.23, 7.8, 50.16], [-7.92, 7.26, 49.96], [-11.14, 6.82, 49.83], [-6.83, -1.88, 49.18], [-3.31, 0.04, 48.88], [-4.03, 8.13, 48.67], [-5.56, -0.23, 47.34], [-6.29, 7.86, 47.1], [-8.16, 0.45, 46.82], [-8.6, -2.37, 46.36], [-6.35, 6.44, 46.02], [-3.35, 0.17, 45.79], [-6.26, -1.49, 44.98], [-7.95, -1.96, 44.74], [-5.71, 6.84, 44.41], [-8.82, -0.62, 43.94], [-10.02, 7.07, 43.66], [-4.05, -1.1, 43.43], [-7.56, 0.92, 42.1], [-6.29, -1.43, 41.86], [-7.49, 6.25, 41.58], [-5.24, 8.08, 41.12], [-8.35, 7.59, 40.78], [-10.05, 7.13, 40.55], [-8.27, -0.33, 39.74], [-4.6, 8.49, 39.5], [-7.71, 8.0, 39.17], [-3.46, -0.62, 38.7], [-10.01, -2.22, 38.42], [-6.06, 0.06, 38.19], [-6.93, 6.78, 36.86], [-8.29, -0.19, 36.64], [-9.49, 7.5, 36.35], [-5.17, -1.18, 35.82], [-8.39, -1.62, 35.58], [-4.73, 7.16, 35.39], [-2.83, -0.08, 34.45], [-4.51, -0.67, 34.23], [-7.85, -1.18, 33.96], [-5.49, 0.6, 33.49], [-6.43, 8.4, 33.11], [-0.57, 0.18, 33.15]], "largest_force_eV_per_A": 0.079}, "run_times": ["structure search with the learned potential PET-MAD and D3 (240 atoms): 578 s on 16 vCPUs (AMD EPYC).", "r²SCAN+rVV10 potentials and edges of a bulk crystal in our DFT code, 2 runs (4 to 12 atoms): 6 to 8 s each on 16 vCPUs (AMD EPYC, Intel Xeon).", "HSE06 band edges of a bulk crystal in our DFT code, 2 runs (4 to 12 atoms): 13 to 25 s each on 16 vCPUs (AMD EPYC, Intel Xeon).", "r²SCAN+rVV10 relaxation of a slab in our DFT code, 3 runs (96 to 240 atoms): 66 to 1,434 s each on 16 vCPUs (AMD EPYC, Intel Xeon).", "r²SCAN+rVV10 single point of a slab in our DFT code, 3 runs (96 to 240 atoms): 65 to 315 s each on 16 vCPUs (AMD EPYC, Intel Xeon)."]}